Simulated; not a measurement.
{"formula": "Fr2RbScAt6", "space_group": "Fm-3m", "property": "electric field gradients and quadrupole couplings", "method": {"name": "r²SCAN+rVV10", "program": "dft", "known_error": "In our tests on 74 crystals, 83 quadrupole couplings of various elements lay typically 10% from the measured ones, and within 25% four times in five, though small ones can be far off."}, "notes": ["The gradients are for atoms at rest. Vzz is the tensor's principal value of largest size.", "Spin–orbit coupling is left out, which can move the gradients at and beside At. In our tests it moved some heavy elements' by next to nothing, and Bi's in Bi₂Se₃ by over half.", "We haven't compared a gradient at At with measurement, so the known error doesn't cover it.", "The remaining notes are on the crystal's structure and ground state.", "Nearly all the compounds of At and Fr from which the hull is built are copies of like elements' compounds, so a missing competing phase is likelier than usual.", "Spin–orbit coupling, left out unless a result names it, is strong in At. In our r²SCAN tests it raised four astatides' formation energies by 0.2 eV per At atom, lowered KAtF₄'s by as much, and narrowed the astatides' gaps by up to 0.9 eV.", "The gap in r²SCAN+rVV10 is typically 20 to 30% too narrow, by our tests.", "With spin–orbit coupling a gap in r²SCAN+rVV10 is usually too narrow, so it needn't be nearer the real one than the gap without."], "structure": {"cell": {"a": 12.798}, "sites": [["Fr", "8c", 0.25, 0.25, 0.25], ["Rb", "4a", 0, 0, 0], ["Sc", "4b", 0.5, 0.5, 0.5], ["At", "24e", 0.269, 0, 0]], "relaxed_in": "r²SCAN+rVV10", "starting_structure": "a guess, made by putting other elements into another crystal's structure, with its cell estimated from like compounds, by learned potentials and a fit to DFT's volumes"}, "values": {"sites": {"Fr": {"Vzz_1e21_V_per_m2": 0.0}, "Rb": {"Vzz_1e21_V_per_m2": 0.0}, "Sc": {"Vzz_1e21_V_per_m2": 0.0}, "At": {"Vzz_1e21_V_per_m2": 36.3, "asymmetry": 0.0, "Vzz_axis": "along ⟨100⟩ (towards a neighbouring Sc)"}}}, "ground_state": {"method": "r²SCAN+rVV10", "program": "dft", "energy_above_hull_meV_per_atom": 66, "magnetic_order": "none"}, "notes_on_the_results": {"notes": ["Among the atoms of At, Vzz lies along 3 different directions.", "By Löwdin's projections, At's p orbital along the axis of Vzz holds 1.74 electrons, and the two across it 1.90 each on average. These counts move charge from anions to cations, so they compare only between sites with like neighbours, and to about 0.03 electron. In our tests an imbalance of under 0.2 electron followed the gradient poorly."]}, "run_times": {"this_property": ["r²SCAN+rVV10 single point with electric field gradients (10 atoms, 4×4×4 k-mesh): 33 s on 4 vCPUs (Intel Xeon).", "r²SCAN+rVV10 single point (10 atoms, 4×4×4 k-mesh): 42 s on 4 vCPUs (Intel Xeon).", "Together these used 5.0 vCPU-minutes."]}}